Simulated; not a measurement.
{"material": "P4₂/mnm MgF₂(100) on F-43m HfPdSn(110)", "family": "junctions of semiconductors and insulators", "design": {"substrate": "HfPdSn", "film": "MgF2", "fit": 1}, "method": "One abrupt interface between two stoichiometric slabs in vacuum, at 0 K, with the film strained to the substrate. Indices are on the axes of each space group's standard setting. Each crystal was relaxed beforehand in r²SCAN+rVV10 in VASP. The learned potential PET-MAD ranked its faces and endings, and with D3 chose the arrangement, and but for magnetic metals and some other magnets set the film's thinning and inner displacements and each slab's far face, which DFT holds as they are. r²SCAN+rVV10 in our DFT code (PAW, 480 eV, dipole correction) relaxed up to 6 Å on each side of the interface, and the same atoms of each slab alone, for up to three pairs of endings. The values are those of the pair with the highest work of separation less the cost of its two cuts, which is the potential's less what the bare slabs gain in DFT. Band edges are those of the unstrained bulk crystals in HSE06, plus any spin–orbit shift from r²SCAN in VASP, lined up by the atoms' potentials in each slab's middle, and followed to the interface along any field there.", "check_against_measurements": {"summary": "The valence offsets were compared with published measurements on 103 pairs, whatever face was measured, and the conduction offsets on 40, many of them derived from measured gaps. They were 0.91 and 0.93 eV off (root mean square). Half of the valence offsets were within 0.38 eV, but 19 missed by over 1 eV, and the worst by 3.9 eV. Sorted afterwards, those with a face that is said to be made neutral by a partly filled plane, or with a warning of a field, did no better than predicting no change, and those with a gap of over 6 eV were about 1.2 eV off. The work and the dipole are unchecked. About a fifth of the library was added after this comparison: most of its magnets, ordered alloys and semimetals, every crystal of over 24 atoms, and those with Pr, Nd or a noble gas.", "properties": {"valence offset": {"bar": "missed, with a mean error in a change of 0.92 eV, against a bar of 0.35 and 1.76 for predicting no change", "least_change_taken_as_resolved": "0.95 eV"}, "conduction offset": {"bar": "missed, with a mean error in a change of 0.70 eV, against a bar of 0.35 and 1.42 for predicting no change", "least_change_taken_as_resolved": "0.95 eV"}}}, "known_limit": "Our DFT code often warns that a k-mesh, which is shifted off Γ, lacks the crystal's symmetry. For 107 bulk crystals with that warning, the HSE06 gaps were within 0.1 eV of VASP's. Its effect on the slabs is untested.", "warnings": ["Nothing tests how far the two crystals would react in time, or whether this interface could be grown. Other faces, endings or oxygen contents can give very different values."], "substrate": {"formula": "HfPdSn", "space_group": "F-43m", "lattice_lengths_A": [6.301, 6.301, 6.301], "face": "(110)", "cells_in_the_ending": 1, "outer_planes_before_relaxing": "HfPdSn, HfPdSn at 2.2 Å", "on_the_relaxed_bare_face": "each element's outermost atom lies at a depth of 0.0 Å for Sn, 0.3 Å for Pd and 0.3 Å for Hf", "hse06_gap_eV": 0.58, "r2scan_rvv10_gap_without_spin_orbit_coupling_eV": 0.48, "spin_orbit_coupling_included": true, "bare_ionisation_energy_eV": 4.67, "bare_electron_affinity_eV": 4.09}, "film": {"formula": "MgF2", "space_group": "P4_2/mnm", "lattice_lengths_A": [4.586, 4.586, 3.027], "face": "(100)", "cells_in_the_ending": 1, "outer_planes_before_relaxing": "F, Mg at 0.9 Å, F at 1.8 Å, F at 2.3 Å", "on_the_relaxed_bare_face": "each element's outermost atom lies at a depth of 0.0 Å for F and 0.9 Å for Mg", "note": "The lattice lengths are the unstrained crystal's, and the bare levels the strained film's.", "hse06_gap_eV": 9.63, "r2scan_rvv10_gap_without_spin_orbit_coupling_eV": 8.14, "spin_orbit_coupling_included": false, "bare_ionisation_energy_eV": 11.28, "bare_electron_affinity_eV": 1.65}, "fit": "2 cells of MgF₂(100) on 1 of HfPdSn(110), with [010] along [1-10], in 28.1 Å² and 78 atoms; the film is strained by +4.1% and −2.9% in the plane and +0.0% along its normal", "values": {"valence_offset_eV": -6.56, "conduction_offset_eV": 2.49, "work_of_separation_J_per_m2": 0.81, "shortest_distance_across_A": 2.04, "interface_dipole_eV": 0.05, "alignment": "straddling (type I), with the lower conduction edge in HfPdSn and the higher valence edge in HfPdSn"}, "standard_errors": {}, "definitions": {"valence_offset_eV": "The film's valence edge less the substrate's.", "conduction_offset_eV": "The film's conduction edge less the substrate's.", "work_of_separation_J_per_m2": "The energy to part the interface into two relaxed slabs, with the film still strained.", "shortest_distance_across_A": "The shortest distance between an atom of the substrate and one of the film.", "interface_dipole_eV": "How far joining raises the film's levels against the substrate's, from where a common vacuum level puts them."}, "search": ["the learned potential PET-MAD, with D3's dispersion, relaxed 32 placings, and has a work of separation of 0.89 J/m² for this one", "HfPdSn ends, before relaxing and in one cell of its face, in HfPdSn, HfPdSn at 2.2 Å", "MgF₂ ends, before relaxing and in one cell of its face, in F, Mg at 0.9 Å, F at 1.8 Å, F at 2.3 Å"], "other_endings": [], "bonding": "shortest distance across 2.04 Å (F–Hf, the film's atom first); contacts within 1.17 times their covalent radii and 0.7 Å of both atoms' shortest: F–Hf 3.6 per nm² at 2.04 Å, Mg–Pd 3.6 per nm² at 2.84 Å", "structure": {"cell_A": [[4.456, 0.0, 0.0], [0.0, 6.301, 0.0], [0.0, 0.0, 53.76]], "symbols": "Hf Pd Sn Hf Pd Sn Hf Pd Sn Hf Pd Sn Hf Pd Sn Hf Pd Sn Hf Pd Sn Hf Pd Sn Hf Pd Sn Hf Pd Sn F Mg F F Mg F F Mg F F Mg F F Mg F F Mg F F Mg F F Mg F F Mg F F Mg F F Mg F F Mg F F Mg F F Mg F F Mg F F Mg F", "substrate_atoms": 30, "positions_from_the_learned_potential_A": [[2.23, 3.12, 7.02], [0.0, 1.55, 6.99], [2.23, 6.2, 6.71], [0.0, 0.0, 9.09], [2.23, 4.73, 9.17], [4.46, 3.16, 9.14], [2.23, 3.15, 11.37], [0.0, 1.58, 11.37], [2.23, 0.0, 11.37], [4.46, 0.0, 13.6], [2.23, 4.73, 13.6], [0.0, 3.15, 13.6], [2.23, 3.15, 15.83], [0.0, 1.58, 15.83], [2.23, 0.0, 15.83], [0.0, 0.0, 18.05], [2.23, 4.73, 18.05], [4.46, 3.15, 18.05], [2.23, 3.15, 20.28], [4.46, 1.58, 20.28], [2.23, 0.0, 20.28], [0.0, 0.0, 22.5], [2.23, 4.73, 22.5], [4.45, 3.15, 22.5], [2.23, 3.14, 24.72], [0.0, 1.56, 24.72], [2.23, 0.0, 24.73], [0.02, 6.22, 27.02], [2.24, 4.76, 26.9], [4.45, 3.2, 26.92], [2.99, 1.43, 47.05], [3.6, 3.01, 46.11], [0.2, 1.43, 45.27], [2.37, 3.01, 44.62], [1.44, 1.43, 43.76], [0.53, 3.01, 42.89], [2.76, 1.43, 42.32], [3.67, 3.01, 41.45], [0.09, 1.43, 40.56], [2.32, 3.01, 40.04], [1.44, 1.43, 39.15], [0.55, 3.01, 38.27], [2.78, 1.44, 37.75], [3.67, 3.01, 36.86], [0.09, 1.43, 35.97], [2.32, 3.01, 35.45], [1.44, 1.43, 34.57], [0.53, 3.02, 33.68], [2.69, 1.44, 33.05], [3.7, 3.04, 32.25], [0.15, 1.4, 31.52], [2.48, 3.01, 30.71], [1.41, 1.46, 30.13], [0.45, 2.9, 29.34], [2.99, 4.58, 47.05], [3.6, 6.16, 46.11], [0.2, 4.58, 45.27], [2.37, 6.16, 44.62], [1.44, 4.58, 43.76], [0.53, 6.16, 42.89], [2.76, 4.58, 42.32], [3.67, 6.16, 41.45], [0.09, 4.58, 40.56], [2.32, 6.16, 40.04], [1.44, 4.58, 39.15], [0.55, 6.16, 38.27], [2.78, 4.59, 37.75], [3.67, 6.16, 36.86], [0.09, 4.58, 35.97], [2.32, 6.16, 35.45], [1.44, 4.58, 34.57], [0.51, 6.14, 33.69], [2.73, 4.58, 33.06], [3.65, 6.14, 32.26], [0.18, 4.65, 31.32], [2.39, 6.15, 30.63], [1.48, 4.53, 29.78], [0.31, 0.23, 29.04]], "relaxed_positions_A": [[2.23, 3.12, 7.02], [0.0, 1.55, 6.99], [2.23, 6.2, 6.71], [0.0, 0.0, 9.09], [2.23, 4.73, 9.17], [4.46, 3.16, 9.14], [2.23, 3.15, 11.37], [0.0, 1.58, 11.37], [2.23, 0.0, 11.37], [4.46, 0.0, 13.6], [2.23, 4.73, 13.6], [0.0, 3.15, 13.6], [2.23, 3.15, 15.83], [0.0, 1.58, 15.83], [2.23, 0.0, 15.83], [0.0, 0.0, 18.05], [2.23, 4.73, 18.05], [4.46, 3.15, 18.05], [2.23, 3.15, 20.28], [4.46, 1.58, 20.28], [2.23, 0.0, 20.28], [-0.0, -0.01, 22.52], [2.22, 4.71, 22.5], [4.45, 3.14, 22.51], [2.21, 3.1, 24.73], [-0.01, 1.54, 24.76], [2.22, -0.02, 24.73], [-0.0, 6.24, 27.03], [2.23, 4.78, 26.92], [4.44, 3.33, 26.79], [3.02, 1.55, 46.94], [3.63, 3.13, 46.01], [0.23, 1.56, 45.17], [2.4, 3.13, 44.51], [1.47, 1.56, 43.66], [0.56, 3.13, 42.78], [2.79, 1.56, 42.22], [3.69, 3.13, 41.34], [0.12, 1.55, 40.46], [2.35, 3.13, 39.93], [1.47, 1.56, 39.05], [0.58, 3.14, 38.17], [2.81, 1.56, 37.64], [3.69, 3.13, 36.75], [0.12, 1.55, 35.87], [2.35, 3.13, 35.35], [1.47, 1.56, 34.46], [0.56, 3.15, 33.6], [2.76, 1.56, 33.0], [3.74, 3.16, 32.14], [0.2, 1.54, 31.43], [2.47, 3.12, 30.66], [1.44, 1.58, 29.98], [0.48, 3.02, 29.17], [3.02, 4.7, 46.94], [3.63, 6.28, 46.01], [0.23, 4.71, 45.17], [2.4, 6.28, 44.51], [1.47, 4.71, 43.66], [0.56, 6.28, 42.78], [2.79, 4.71, 42.22], [3.69, 6.28, 41.34], [0.12, 4.71, 40.46], [2.35, 6.28, 39.93], [1.47, 4.71, 39.05], [0.58, 6.29, 38.17], [2.81, 4.71, 37.64], [3.69, 6.28, 36.75], [0.12, 4.71, 35.87], [2.35, 6.28, 35.35], [1.47, 4.71, 34.46], [0.54, 6.27, 33.6], [2.79, 4.7, 33.0], [3.69, 6.27, 32.14], [0.2, 4.75, 31.23], [2.36, 6.28, 30.62], [1.53, 4.65, 29.67], [0.19, 0.43, 29.0]], "largest_force_eV_per_A": 0.068}, "run_times": ["structure search with the learned potential PET-MAD and D3 (78 atoms): 188 s on 16 vCPUs (AMD EPYC).", "r²SCAN+rVV10 potentials and edges of a bulk crystal in our DFT code, 2 runs (3 to 6 atoms): 3 to 12 s each on 16 vCPUs (AMD EPYC, Intel Xeon).", "HSE06 band edges of a bulk crystal in our DFT code, 2 runs (3 to 6 atoms): 5 to 8 s each on 16 vCPUs (AMD EPYC, Intel Xeon).", "r²SCAN+rVV10 relaxation of a slab in our DFT code, 3 runs (30 to 78 atoms): 42 to 517 s each on 16 vCPUs (Intel Xeon).", "r²SCAN+rVV10 single point of a slab in our DFT code, 3 runs (30 to 78 atoms): 27 to 129 s each on 16 vCPUs (AMD EPYC, Intel Xeon)."]}